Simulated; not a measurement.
{"material": "F-43m ZnSe(110) on P2₁/m Bi₂In₄S₉(001)", "family": "junctions of semiconductors and insulators", "design": {"substrate": "Bi2In4S9", "film": "ZnSe", "fit": 1}, "method": "One abrupt interface between two stoichiometric slabs in vacuum, at 0 K, with the film strained to the substrate. Indices are on the axes of each space group's standard setting. Each crystal was relaxed beforehand in r²SCAN+rVV10 in VASP. The learned potential PET-MAD ranked its faces and endings, and with D3 chose the arrangement, and but for magnetic metals and some other magnets set the film's thinning and inner displacements and each slab's far face, which DFT holds as they are. r²SCAN+rVV10 in our DFT code (PAW, 480 eV, dipole correction) relaxed up to 6 Å on each side of the interface, and the same atoms of each slab alone, for up to three pairs of endings. The values are those of the pair with the highest work of separation less the cost of its two cuts, which is the potential's less what the bare slabs gain in DFT. Band edges are those of the unstrained bulk crystals in HSE06, plus any spin–orbit shift, lined up by the atoms' potentials in each slab's middle, and followed to the interface along any field there. The spin–orbit shifts of Bi₂In₄S₉ are HSE06's own, on that build. They're how far the whole zone's edges move, against the mean potential, when the coupling is turned on. The spin–orbit shifts of ZnSe are from r²SCAN in VASP.", "check_against_measurements": {"summary": "The valence offsets were compared with published measurements on 103 pairs, whatever face was measured, and the conduction offsets on 40, many of them derived from measured gaps. They were 0.91 and 0.93 eV off (root mean square). Half of the valence offsets were within 0.38 eV, but 19 missed by over 1 eV, and the worst by 3.9 eV. Sorted afterwards, those with a face that is said to be made neutral by a partly filled plane, or with a warning of a field, did no better than predicting no change, and those with a gap of over 6 eV were about 1.2 eV off. The work and the dipole are unchecked. About a fifth of the library was added after this comparison: most of its magnets, ordered alloys and semimetals, every crystal of over 24 atoms, and those with Pr, Nd or a noble gas.", "properties": {"valence offset": {"bar": "missed, with a mean error in a change of 0.92 eV, against a bar of 0.35 and 1.76 for predicting no change", "least_change_taken_as_resolved": "0.95 eV"}, "conduction offset": {"bar": "missed, with a mean error in a change of 0.70 eV, against a bar of 0.35 and 1.42 for predicting no change", "least_change_taken_as_resolved": "0.95 eV"}}}, "known_limit": "Our DFT code often warns that a k-mesh, which is shifted off Γ, lacks the crystal's symmetry. For 107 bulk crystals with that warning, the HSE06 gaps were within 0.1 eV of VASP's. Its effect on the slabs is untested.", "warnings": ["Only those faces of Bi₂In₄S₉ that have small cells were tried, so it may have one of lower energy.", "Nothing tests how far the two crystals would react in time, or whether this interface could be grown. Other faces, endings or oxygen contents can give very different values."], "caution": "Some of these results are doubtful; see the notes after them.", "substrate": {"formula": "Bi2In4S9", "space_group": "P2_1/m", "lattice_lengths_A": [11.127, 3.925, 16.244], "face": "(001)", "cells_in_the_ending": 1, "outer_planes_before_relaxing": "S, BiS at 0.4 Å, In at 0.8 Å, S at 1.8 Å", "on_the_relaxed_bare_face": "each element's outermost atom lies at a depth of 0.0 Å for S, 0.9 Å for In and 1.4 Å for Bi", "hse06_gap_eV": 2.17, "r2scan_rvv10_gap_without_spin_orbit_coupling_eV": 2.06, "spin_orbit_coupling_included": true, "bare_ionisation_energy_eV": 6.45, "bare_electron_affinity_eV": 4.27}, "film": {"formula": "ZnSe", "space_group": "F-43m", "lattice_lengths_A": [5.645, 5.645, 5.645], "face": "(110)", "cells_in_the_ending": 1, "outer_planes_before_relaxing": "ZnSe, ZnSe at 2.0 Å", "on_the_relaxed_bare_face": "each element's outermost atom lies at a depth of 0.0 Å for Se and 0.7 Å for Zn", "note": "The lattice lengths are the unstrained crystal's, and the bare levels the strained film's.", "hse06_gap_eV": 2.34, "r2scan_rvv10_gap_without_spin_orbit_coupling_eV": 1.87, "spin_orbit_coupling_included": true, "bare_ionisation_energy_eV": 6.16, "bare_electron_affinity_eV": 3.82}, "fit": "2 cells of ZnSe(110) on 1 of Bi₂In₄S₉(001), with [1-10] along [010], in 43.7 Å² and 100 atoms; the film is strained by −1.4% and −1.7% in the plane and +1.2% along its normal", "values": {"valence_offset_eV": 0.51, "conduction_offset_eV": 0.67, "work_of_separation_J_per_m2": 0.75, "shortest_distance_across_A": 2.32, "interface_dipole_eV": 0.22, "alignment": "staggered (type II), with the lower conduction edge in Bi₂In₄S₉ and the higher valence edge in ZnSe"}, "standard_errors": {}, "definitions": {"valence_offset_eV": "The film's valence edge less the substrate's.", "conduction_offset_eV": "The film's conduction edge less the substrate's.", "work_of_separation_J_per_m2": "The energy to part the interface into two relaxed slabs, with the film still strained.", "shortest_distance_across_A": "The shortest distance between an atom of the substrate and one of the film.", "interface_dipole_eV": "How far joining raises the film's levels against the substrate's, from where a common vacuum level puts them."}, "search": ["the learned potential PET-MAD, with D3's dispersion, relaxed 48 placings of 3 pairs of endings, and has a work of separation of 0.78 J/m² for this one", "Bi₂In₄S₉ ends, before relaxing and in one cell of its face, in S, BiS at 0.4 Å, In at 0.8 Å, S at 1.8 Å", "ZnSe ends, before relaxing and in one cell of its face, in ZnSe, ZnSe at 2.0 Å"], "other_endings": ["in the same DFT with Bi₂In₄S₉ ending in Bi, InS₂ at 0.3 Å, S at 0.7 Å, S at 2.6 Å, which ranks 0.14 J/m² behind: valence offset +0.30 eV, conduction offset +0.46 eV, dipole +0.17 eV and work of separation 0.63 J/m², with a bare ionisation energy of 6.28 eV for Bi₂In₄S₉ and Zn–S nearest across (its joined cell's furthest atom, of S, moved 0.69 Å)", "in the same DFT with Bi₂In₄S₉ ending in Bi, S at 0.3 Å, S at 2.6 Å, InS at 3.0 Å (the cut goes through a plane of InS₂, and leaves it partly filled, with S), which ranks 0.58 J/m² behind: valence offset −0.03 eV, conduction offset +0.13 eV, dipole +1.40 eV and work of separation 0.25 J/m², with a bare ionisation energy of 4.73 eV for Bi₂In₄S₉ and Zn–S nearest across (its joined cell's furthest atom, of Bi, moved 1.41 Å; less sure, for states deep in a bare slab's gap, a rearranged joined cell and a rearranged bare slab)"], "bonding": "shortest distance across 2.32 Å (Zn–S, the film's atom first); contacts within 1.17 times their covalent radii and 0.7 Å of both atoms' shortest: Zn–S 4.6 per nm² at 2.32–2.41 Å, Se–In 2.3 per nm² at 2.80 Å, Se–Bi 2.3 per nm² at 3.01 Å", "structure": {"cell_A": [[3.925, 0.0, 0.0], [0.0, 11.127, 0.0], [0.0, 0.0, 64.8]], "symbols": "S S Bi In S In S S S In Bi S S In S S In S S Bi In S S S In S In Bi S S S S Bi In S In S S S In Bi S S In S S In S S Bi In S S S In S In Bi S S Zn Se Zn Se Zn Se Zn Se Zn Se Zn Se Zn Se Zn Se Zn Se Zn Se Zn Se Zn Se Zn Se Zn Se Zn Se Zn Se Zn Se Zn Se Zn Se Zn Se", "substrate_atoms": 60, "positions_from_the_learned_potential_A": [[2.93, 2.21, 6.85], [0.99, 8.76, 7.36], [0.99, 0.07, 8.26], [0.97, 3.62, 7.73], [2.94, 5.41, 8.14], [2.95, 7.98, 8.96], [2.95, 10.5, 9.92], [0.98, 3.0, 10.2], [0.98, 7.21, 10.51], [2.94, 4.55, 10.59], [0.98, 10.96, 12.63], [2.94, 5.21, 12.97], [2.94, 1.67, 12.98], [0.98, 6.85, 13.01], [2.94, 8.85, 13.36], [0.98, 10.97, 15.22], [2.94, 1.84, 15.57], [0.98, 7.02, 15.6], [0.98, 3.49, 15.62], [2.94, 8.86, 15.95], [0.98, 4.77, 17.7], [2.94, 0.72, 17.82], [2.94, 6.06, 18.49], [0.98, 9.23, 19.34], [0.98, 0.73, 19.43], [0.98, 3.29, 19.81], [2.94, 4.76, 20.84], [2.94, 8.91, 21.14], [2.94, 0.43, 21.32], [0.98, 6.32, 21.66], [2.94, 3.59, 23.12], [0.98, 9.48, 23.46], [0.98, 1.0, 23.64], [0.98, 5.15, 23.94], [2.94, 6.63, 24.97], [2.94, 9.18, 25.35], [2.94, 0.69, 25.44], [0.98, 3.85, 26.29], [0.98, 9.19, 26.96], [2.94, 5.14, 27.08], [0.98, 1.05, 28.83], [2.94, 6.42, 29.16], [2.94, 2.89, 29.18], [0.98, 8.07, 29.21], [2.94, 10.07, 29.56], [0.98, 1.06, 31.42], [2.94, 3.06, 31.77], [0.98, 8.24, 31.8], [0.98, 4.71, 31.81], [2.94, 10.08, 32.14], [0.88, 5.98, 33.89], [3.09, 1.95, 34.02], [2.84, 7.18, 34.76], [1.31, 10.38, 35.19], [1.18, 1.89, 35.6], [0.84, 4.41, 35.99], [2.66, 5.72, 37.16], [3.27, 9.89, 36.92], [3.48, 1.39, 37.51], [0.6, 7.25, 37.85], [2.25, 0.32, 57.31], [0.29, 1.46, 57.95], [0.29, 8.23, 55.85], [2.25, 9.67, 55.73], [2.25, 11.05, 53.72], [0.29, 1.35, 53.77], [0.29, 8.25, 51.73], [2.25, 9.67, 51.73], [2.25, 11.04, 49.71], [0.29, 1.33, 49.71], [0.29, 8.25, 47.69], [2.25, 9.67, 47.69], [2.25, 11.04, 45.67], [0.29, 1.33, 45.67], [0.28, 8.27, 43.68], [2.25, 9.69, 43.65], [2.29, 0.0, 41.67], [0.32, 1.41, 41.57], [0.29, 8.28, 39.9], [2.23, 9.71, 39.74], [2.25, 5.88, 57.31], [0.29, 7.02, 57.95], [0.29, 2.67, 55.85], [2.25, 4.1, 55.73], [2.25, 5.48, 53.72], [0.29, 6.91, 53.77], [0.29, 2.69, 51.73], [2.25, 4.11, 51.73], [2.25, 5.47, 49.71], [0.29, 6.89, 49.71], [0.29, 2.69, 47.69], [2.25, 4.11, 47.69], [2.25, 5.47, 45.67], [0.29, 6.89, 45.67], [0.29, 2.7, 43.65], [2.25, 4.1, 43.65], [2.22, 5.38, 41.57], [0.26, 6.79, 41.75], [0.2, 2.66, 39.45], [2.2, 4.14, 39.45]], "relaxed_positions_A": [[2.93, 2.21, 6.85], [0.99, 8.76, 7.36], [0.99, 0.07, 8.26], [0.97, 3.62, 7.73], [2.94, 5.41, 8.14], [2.95, 7.98, 8.96], [2.95, 10.5, 9.92], [0.98, 3.0, 10.2], [0.98, 7.21, 10.51], [2.94, 4.55, 10.59], [0.98, 10.96, 12.63], [2.94, 5.21, 12.97], [2.94, 1.67, 12.98], [0.98, 6.85, 13.01], [2.94, 8.85, 13.36], [0.98, 10.97, 15.22], [2.94, 1.84, 15.57], [0.98, 7.02, 15.6], [0.98, 3.49, 15.62], [2.94, 8.86, 15.95], [0.98, 4.77, 17.7], [2.94, 0.72, 17.82], [2.94, 6.06, 18.49], [0.98, 9.23, 19.34], [0.98, 0.73, 19.43], [0.98, 3.29, 19.81], [2.94, 4.76, 20.84], [2.94, 8.91, 21.14], [2.94, 0.43, 21.32], [0.98, 6.32, 21.66], [2.94, 3.59, 23.12], [0.98, 9.48, 23.46], [0.98, 1.0, 23.64], [0.98, 5.15, 23.94], [2.94, 6.63, 24.97], [2.94, 9.18, 25.35], [2.94, 0.69, 25.44], [0.98, 3.85, 26.29], [0.98, 9.19, 26.96], [2.94, 5.14, 27.08], [0.98, 1.05, 28.83], [2.94, 6.42, 29.16], [2.94, 2.89, 29.18], [0.98, 8.07, 29.21], [2.94, 10.07, 29.56], [0.98, 1.06, 31.42], [2.94, 3.06, 31.77], [0.98, 8.24, 31.8], [0.98, 4.71, 31.81], [2.94, 10.08, 32.14], [0.88, 5.97, 33.9], [3.08, 1.96, 34.02], [2.84, 7.19, 34.76], [1.3, 10.38, 35.18], [1.17, 1.88, 35.61], [0.84, 4.4, 36.0], [2.66, 5.72, 37.18], [3.25, 9.88, 36.91], [3.47, 1.38, 37.51], [0.61, 7.25, 37.85], [2.25, 0.32, 57.32], [0.28, 1.47, 57.97], [0.29, 8.24, 55.86], [2.25, 9.67, 55.74], [2.25, 11.05, 53.73], [0.29, 1.35, 53.78], [0.29, 8.26, 51.74], [2.25, 9.68, 51.74], [2.25, 11.04, 49.72], [0.29, 1.33, 49.72], [0.29, 8.26, 47.7], [2.25, 9.68, 47.7], [2.25, 11.04, 45.68], [0.29, 1.33, 45.68], [0.28, 8.27, 43.68], [2.25, 9.7, 43.65], [2.29, 0.01, 41.67], [0.32, 1.42, 41.58], [0.28, 8.28, 39.9], [2.23, 9.72, 39.73], [2.25, 5.89, 57.32], [0.28, 7.03, 57.97], [0.29, 2.68, 55.86], [2.25, 4.11, 55.74], [2.25, 5.49, 53.73], [0.29, 6.91, 53.78], [0.29, 2.69, 51.74], [2.25, 4.11, 51.74], [2.25, 5.48, 49.72], [0.29, 6.89, 49.72], [0.29, 2.69, 47.7], [2.25, 4.11, 47.7], [2.25, 5.48, 45.68], [0.29, 6.89, 45.68], [0.29, 2.7, 43.66], [2.25, 4.1, 43.66], [2.22, 5.38, 41.58], [0.26, 6.79, 41.75], [0.2, 2.65, 39.45], [2.2, 4.15, 39.45]], "largest_force_eV_per_A": 0.026}, "notes_on_the_results": {"warnings": ["The comparison with measurements had no search of the whole zone, and took every spin–orbit shift from r²SCAN, so it doesn't test how the edges of Bi₂In₄S₉ are found here."]}, "run_times": ["structure search with the learned potential PET-MAD and D3 (100 atoms): 259 s on 16 vCPUs (AMD EPYC).", "r²SCAN+rVV10 potentials and edges of a bulk crystal in our DFT code, 2 runs (2 to 30 atoms): 5 to 28 s each on 16 vCPUs (AMD EPYC, Intel Xeon).", "HSE06 band edges of a bulk crystal in our DFT code (30 atoms): 12 s on 60 vCPUs (AMD EPYC).", "HSE06 band edges of a bulk crystal in our DFT code (2 atoms): 6 s on 16 vCPUs (AMD EPYC).", "r²SCAN+rVV10 relaxation of a slab in our DFT code, 7 runs (40 to 100 atoms): 46 to 397 s each on 16 vCPUs (AMD EPYC, Intel Xeon).", "r²SCAN+rVV10 single point of a slab in our DFT code, 7 runs (40 to 100 atoms): 28 to 194 s each on 16 vCPUs (AMD EPYC, Intel Xeon).", "HSE06 band edges of Bi₂In₄S₉, at listed points and over the zone, in our DFT code (30 atoms): 33 s on 16 vCPUs (AMD EPYC).", "HSE06 band edges of Bi₂In₄S₉ over the zone, without and with spin–orbit coupling, each started from r²SCAN, in our DFT code (30 atoms): 1,197 s on 16 vCPUs (Intel Xeon).", "HSE06 band edges of ZnSe, at listed points and over the zone, in our DFT code (2 atoms): 10 s on 16 vCPUs (Intel Xeon)."]}